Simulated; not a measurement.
{"property": "binding of a point defect to a dislocation", "host": "Rh", "host_structure": "fcc", "dislocation": "1/2⟨110⟩ 60° dislocation", "burgers_vector": "1/2⟨110⟩, 2.67 Å long", "line": "⟨110⟩", "glide_plane": "{111}", "defect": "Pd in place of Rh", "series": ["Substitutes for Rh, and its vacancy, at the 1/2⟨110⟩ 60° dislocation in Rh, by defect", "Pd in place of Rh at the dislocations of Rh, by dislocation", "Substitutional Pd at the 1/2⟨110⟩ 60° dislocation in fcc elements, by host"], "definition": "The defect's energy in the perfect crystal less that at its best place found at the core, each over the same cell without it, so that a positive value means attraction. The defect is defined by the atoms added and removed, and may take any shape.", "cell": "A periodic cell of 630 atoms, 8.0 Å long along the line, has two straight dislocations of opposite sign. Each lies 24 Å from the nearest other, and the cell was strained to cancel its mean normal stresses across the line, which leaves shear stresses of up to 1.8 GPa. Like dislocations repeat every 41 Å on a glide plane, which makes a split or spread core narrower than a lone one. One dislocation takes the defect.", "method": "Plane-wave PAW DFT in our DFT code, at 0 K, with no vibrations or spin–orbit coupling. Every run has a cutoff of 330 eV (the middle of its fade, and below the program's default for many elements), with our DFT code's larger frozen core for Rh, and Gaussian smearing of 0.25 eV. PBEsol relaxed the structures, at its own lattice. The values in r²SCAN and RPBE are single points on those, scaled to each one's own volume. Each supercell's energy follows our DFT code's search for lower electronic states, magnetic ones included. The reference is a perfect supercell of 243 atoms with the same length along the line. Forces are under 0.02 eV/Å, with the atoms over 11 Å across the line from the defect held, on a 1×1×2 k-mesh that is shifted by a quarter step. Half-shifted meshes of 2×3×8 and 3×3×8 in the two cells, run from the same moments with no new search, change PBEsol's binding by +0.01 eV, which is added to each method's value. They also decide between places within 0.08 eV.", "search": "At the core the learned potential PET-MAD made 42 relaxations, from unlike sites and from random leaps. DFT relaxed 5 structures: the lowest of those and some sites picked for their strain or bonding. The perfect crystal was searched likewise, with 1 in DFT.", "known_errors": "This kind of calculation narrowly missed its check against measurements. r²SCAN gave 9 of 13 bindings within a factor of 1.5 (median error 18%), while H in Al, N in Fe, O in Ta and Ag in Al were 36 to 70% too weak. Differences between like cases had 13 of 16 signs right, but a median error of 53%, where 50% was allowed. That covers only the hosts Al, Fe, Ni, Cu, Ag, Ta and W. In a test with embedded-atom potentials, this cell bound a vacancy 15% more strongly in Al and 26% more strongly in Cu than a cell over twice as wide. In 5 DFT repeats, a line at least half as long again changed the binding by 0.015 eV (3%) on average. In 11 random cases, a search twice as wide and from another seed changed none by over 0.03 eV (3%). On nine bindings in Al, Cu, Mo and W, eight of them in smaller cells, r²SCAN in VASP differed by 0.012 eV (2%) on average, and by at most 0.035 eV (9%). On 27 in Al, Nb and Ta it differed by 0.029 eV (4%) on average, and most for Fe, whose moments differed too: by 0.12 eV (14%) in Ta, and by 0.23 eV in Nb, where our DFT code found no binding. In 58 tests of r²SCAN, PBEsol and RPBE on small cells, these settings gave forces within 0.5% of those at 600 eV with the default cores.", "binding_energy_eV": {"PBEsol": 0.22, "r²SCAN": 0.24, "RPBE": 0.22}, "agreement": "All find attraction. They span 0.02 eV, or 9% of their mean size.", "by_place": {"about": "PBEsol's binding at each unlike place that it relaxed, on the relaxations' mesh, plus the finer meshes' change of the best place's binding. So the other rows can be 0.1 eV off.", "columns": ["x from the core's middle (Å)", "y", "the clean site's volume (% over the crystal's)", "nearest atoms", "binding (eV)"], "rows": [[-2.7, 1.3, 7.3, "13 Rh at 2.61–3.21 Å", 0.22], [4.7, 1.4, 5.1, "13 Rh at 2.62–3.25 Å", 0.2], [6.0, -0.8, -0.8, "11 Rh at 2.54–2.71 Å", 0.09], [3.1, -11.9, -0.2, "12 Rh at 2.67–2.71 Å", 0.01, "between the dislocations"], [-4.4, -3.1, -3.2, "12 Rh at 2.61–2.74 Å", -0.04]]}, "structures_in_PBEsol": {"about": "Of the main states. Atoms are given in Å from the guest, with z along the line, and at the core y normal to {111}. The crystal's nearest neighbours are 2.67 Å apart. A Löwdin charge depends on its basis, and suits only a comparison of the two places.", "clean_core": {"atoms_unlike_the_crystal's_by_common_neighbour_analysis_in_2.67_ang_of_line": {"hcp": 7, "other": 3}}, "at_the_core": {"ang_from_the_core's_middle": 3.0, "side": "away from the extra half-plane (stretched)", "clean_site's_Voronoi_volume_percent_over_the_crystal's": 7.3, "nearest_atoms": "13 Rh at 2.61–3.21 Å", "ang_off_its_site": 0.05, "host_atoms_that_moved_over_0.3_bonds": 0, "Lowdin_charge_e": 0.22, "moment_added_to_the_cell_muB": 0.0, "atoms": ["Pd 0.00 0.00 0.00", "Rh -0.16 -2.28 1.25", "Rh -0.87 2.17 -1.25", "Rh 0.03 -0.01 -2.69", "Rh 0.03 0.00 2.69", "Rh -0.16 -2.28 -1.44", "Rh 1.63 2.15 0.13", "Rh -0.86 2.17 1.44", "Rh 2.55 0.00 -1.32", "Rh -2.56 0.06 1.34", "Rh 2.55 0.01 1.36", "Rh -2.56 0.06 -1.35", "Rh 2.02 -2.22 -0.12", "Rh -2.35 -2.19 -0.07", "Rh 1.59 2.13 -2.54", "Rh 1.60 2.13 2.80", "Rh 2.02 -2.22 2.56", "Rh -3.27 2.25 0.07"]}, "in_the_perfect_crystal": {"nearest_atoms": "12 Rh at 2.69 Å", "ang_off_its_site": 0.0, "host_atoms_that_moved_over_0.3_bonds": 0, "Lowdin_charge_e": 0.25, "moment_added_to_the_cell_muB": 0.0, "atoms": ["Pd 0.00 0.00 0.00", "Rh 0.00 0.00 -2.69", "Rh 0.00 0.00 2.69", "Rh 0.78 -2.20 1.35", "Rh 2.33 0.00 -1.35", "Rh -0.78 2.20 -1.34", "Rh -2.33 0.00 1.35", "Rh -0.78 2.20 1.35", "Rh 2.33 0.00 1.35", "Rh 0.78 -2.20 -1.34", "Rh -2.33 0.00 -1.35", "Rh 1.56 2.20 0.00", "Rh -1.56 -2.20 0.00", "Rh 1.54 2.18 -2.67", "Rh -1.54 -2.18 -2.67", "Rh -1.54 -2.18 2.67", "Rh 3.08 -2.18 0.00", "Rh -3.09 2.18 0.00", "Rh 1.54 2.18 2.67"]}}, "run_times": ["PBEsol relaxation of the host alone in the dipole's cell, with a search for lower electronic states, in our DFT code (630 atoms): 153 s on one H200.", "a search of a defect's sites and shapes, with the learned potential PET-MAD, 2 runs (243 to 630 atoms): 81 to 126 s each on 16 vCPUs (AMD EPYC, Intel Xeon).", "PBEsol relaxation of the defect in the dipole's cell, with a search for lower electronic states, in our DFT code, 4 runs (630 atoms): 136 to 148 s each on one H200.", "PBEsol relaxation of the defect in the dipole's cell, with a search for lower electronic states, in our DFT code (630 atoms): 149 s on one H100.", "PBEsol single point of the host alone in the dipole's cell, on a finer mesh, in our DFT code (630 atoms): 138 s on one H200.", "PBEsol single point of the defect in the dipole's cell, on a finer mesh, in our DFT code (630 atoms): 192 s on one H100.", "PBEsol single point of the defect in the dipole's cell, on a finer mesh, in our DFT code (630 atoms): 136 s on one H200.", "r²SCAN single point of the defect in the dipole's cell, with a search for lower electronic states, in our DFT code (630 atoms): 259 s on one H100.", "r²SCAN single point of the host alone in the dipole's cell, with a search for lower electronic states, in our DFT code (630 atoms): 235 s on one H200.", "RPBE single point of the defect in the dipole's cell, with a search for lower electronic states, in our DFT code (630 atoms): 145 s on one H100.", "RPBE single point of the host alone in the dipole's cell, with a search for lower electronic states, in our DFT code (630 atoms): 135 s on one H200.", "PBEsol relaxation of the host alone in the perfect supercell, with a search for lower electronic states, in our DFT code (243 atoms): 627 s on 16 vCPUs (AMD EPYC).", "PBEsol relaxation of the defect in the perfect supercell, with a search for lower electronic states, in our DFT code (243 atoms): 706 s on 16 vCPUs (AMD EPYC).", "PBEsol single point of the host alone in the perfect supercell, on a finer mesh, in our DFT code (243 atoms): 26 s on one H100.", "PBEsol single point of the defect in the perfect supercell, on a finer mesh, in our DFT code (243 atoms): 28 s on one H200.", "r²SCAN single point of the defect in the perfect supercell, with a search for lower electronic states, in our DFT code (243 atoms): 1,172 s on 16 vCPUs (AMD EPYC).", "r²SCAN single point of the host alone in the perfect supercell, with a search for lower electronic states, in our DFT code (243 atoms): 1,103 s on 16 vCPUs (AMD EPYC).", "RPBE single point of the defect in the perfect supercell, with a search for lower electronic states, in our DFT code (243 atoms): 640 s on 16 vCPUs (AMD EPYC).", "RPBE single point of the host alone in the perfect supercell, with a search for lower electronic states, in our DFT code (243 atoms): 514 s on 16 vCPUs (AMD EPYC)."]}